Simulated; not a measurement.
{"reaction": "Ir(Me-amd)(CO)2 + O → Ir(CH3NC(CH2)NCH3)(CO)2 + OH", "what": "Abstraction in the gas: O takes H from C.", "abbreviations": {"Me-amd": "N,N'-dimethylacetamidinate, C4H9N2"}, "about": "One reaction of two uncharged molecules in the gas. The first is a precursor for atomic layer or chemical vapour deposition, a fragment of one or the product of its earlier exchanges, and the other a co-reactant, etchant, by-product or radical that it may meet. Such reactions run where doses overlap, and are only analogues of those on a surface. The reaction was listed by rule, so the same pair may react faster in another way, and its molecules may never have been made. Each is taken as a monomer, though some, such as BH3 and many of Al's, dimerise. Formulas show which atoms are joined, and no multiple bonds.", "method": {"program": "PySCF 2.15.1, in Gaussian basis sets with density fitting. Elements beyond Kr have scalar-relativistic core potentials, and lighter ones no relativity.", "search": "The learned potential OrbMol-v2 searched each molecule's shapes, conformers and spins. It sought the path from random guesses with the bonds half made, and by drawing the free molecules together, and followed each saddle down on both sides. Isomers of one complex are taken to interconvert freely.", "structures": "The lowest few forms of each molecule and the lowest path's saddles were relaxed in ωB97X-D3(BJ), in def2-TZVP with def2-SVP on C and H. So were that path's intermediates, and the reactants' complex and the deepest one where the potential binds them by over 34 kJ/mol, in one whole spin. That functional also gave the harmonic vibrations (by finite differences), the dipoles, the Mayer bond orders and the Hirshfeld charges, whose free atoms are spherical, spin-restricted Hartree–Fock ones.", "energies": "Single points on those structures in def2-TZVPD, with no counterpoise correction. ωB97M-V is the main method, and each molecule has the spin that is lowest in it. Open shells are unrestricted, and so is a singlet saddle, pair's complex or molecule with a partly filled d shell, where ωB97X-D3(BJ) finds that lower. Those states were tested for stability only in that functional, from which the others start. The d⁰ molecules of Cr, Ru and Os were tested too, unless a doubt says otherwise, but are taken as open shells only where all four functionals prefer that by 8 kJ/mol or more, since exact exchange favours it. Other singlet molecules are restricted and untested. r²SCAN has no exact exchange, and usually puts barriers too low. Spin–orbit coupling is left out, but for the levels of free O, OH and halogen atoms, which are from separate first-order PBE0 runs in our DFT code.", "thermal_terms": "Ideal gases at 1 bar, of rigid rotors with unscaled harmonic vibrations, each in one conformer. The entropy of modes under about 100 cm⁻¹ is damped by Grimme's formula. All the methods share these terms.", "rates": "Transition-state theory from the free reactants over each saddle, with Eckart's tunnelling. That is in series with their meeting, as hard spheres 5 Å across, and with the products' parting, by detailed balance with such a meeting (or for a single product, with its falling apart at kT/h). They're forward rates, in the limit of high pressure, with any complex in a steady state. An error of 10 kJ/mol changes one eightfold at 300 °C. The shared entropies' error can be tenfold too, and isn't in the spread."}, "known_errors": ["Against measurements on small molecules, ωB97M-V missed three of our five marks. Its reaction enthalpies are off by 7 kJ/mol on average (8%) in 27 cases with no transition metal, which passed, and by 20 (24%) in 14 with one, which missed. Its 16 rates of abstraction are off threefold on average, which passed. Its 12 other rates are off twentyfold, and their changes between like cases by 106%, which missed. The worst are its only two of transition metals: Ti(NMe2)4 with NH3 is ten million times too slow, for no known reason, and Fe(CO)4 with H2, which changes spin, 20,000 times too fast. Its 20 activation energies are off by 7 kJ/mol (42%), which missed. In that order CCSD(T), which lacks that Ti case, is off by 6%, 16%, elevenfold, eightfold and 21%. Four more cases have no calculated rate. Nearly all the rates are of silanes and germanes, and none is of Mo, W, Ru, Rh or Ir, nor of an exchange between centres, a silylation, an addition to an oxo or a transfer of O.", "In 47 random cases with a rate, most of them small, a separate search from other random starts gave one over ten times higher in 1 (2%), by 300,000 times, and over ten times lower in 2.", "DFT refines only the potential's lowest saddle for a stage, unless that fails. "], "molecules": {"Ir(Me-amd)(CO)2": {"spin": "singlet", "reacting_bonds": ["C–H 1.10 Å, order 0.94"], "charges_e": ["Ir +0.06", "C -0.10"], "dipole_D": 4.9, "symmetry_number": 1}, "O": {"spin": "triplet", "dipole_D": 0.0, "symmetry_number": 1}, "Ir(CH3NC(CH2)NCH3)(CO)2": {"spin": "doublet", "charges_e": ["Ir +0.07"], "dipole_D": 4.69, "symmetry_number": 1}, "OH": {"spin": "doublet", "reacting_bonds": ["O–H 0.98 Å, order 0.99"], "charges_e": ["O -0.17"], "dipole_D": 1.75, "symmetry_number": 1}}, "reaction_enthalpy_at_298_K_kJ_mol": {"ωB97M-V": -26.9, "PW6B95-D3(BJ)": -32.2, "PBE0-D3(BJ)": -37.6, "r²SCAN-D4": -60.1, "range": "33.2 kJ/mol, 85% of their mean size", "signs": "agree"}, "of_which_zero_point_kJ_mol": -13.4, "reaction_entropy_at_298_K_J_mol_K": 20.3, "ωB97M-V_reaction_free_energy_at_1_bar_kJ_mol": {"100 °C": -34.9, "200 °C": -37.7, "300 °C": -40.6, "400 °C": -43.8}, "paths": [{"whole_spin": "triplet", "tries": 176, "path": "The lowest found. A lower one may exist.", "stages": [{"saddle_between": "the reactants' complex and the products' complex, by descents on the potential, whose saddle is like this one", "imaginary_mode_cm-1": "1942i", "enthalpy_over_the_free_reactants_at_298_K_kJ_mol": {"ωB97M-V": -24.4, "PW6B95-D3(BJ)": -26.7, "PBE0-D3(BJ)": -29.6, "r²SCAN-D4": -74.0, "range": "49.6 kJ/mol, 128% of their mean size", "signs": "agree"}, "of_which_zero_point_kJ_mol": -8.4, "entropy_at_298_K_J_mol_K": -169.4, "parting": ["C–H 1.37 Å, order 0.49"], "forming": ["O–H 1.20 Å, order 0.49"], "other_bonds_between_the_two": ["Ir–O 2.23 Å, order 0.54"], "charge_on_the_first_reactants_atoms_e": 0.3, "spin_on_them": 1.15, "structure_Å": "Ir 0.00 0.00 0.00; C 2.94 0.01 1.12; H 2.49 -0.06 2.13; H 3.19 1.07 0.93; H 3.88 -0.56 1.10; N 2.03 -0.45 0.08; C 1.58 -1.72 0.10; C 1.76 -2.61 1.24; H 1.43 -3.64 1.13; H 0.75 -1.96 1.90; H 2.66 -2.47 1.85; N 0.56 -1.85 -0.78; C -0.27 -3.04 -0.75; H -1.03 -2.95 -1.54; H -0.78 -3.18 0.22; H 0.34 -3.94 -0.97; C -1.86 -0.01 -0.32; O -2.99 -0.06 -0.51; C -0.03 1.74 0.75; O -0.01 2.78 1.22; O -0.09 -1.10 1.93"}], "lowest_complexes_found": [{"what": "the products' complex", "enthalpy_over_the_free_reactants_at_298_K_kJ_mol": {"ωB97M-V": -139.4, "PW6B95-D3(BJ)": -133.3, "PBE0-D3(BJ)": -140.8, "r²SCAN-D4": -181.6, "range": "48.3 kJ/mol, 32% of their mean size", "signs": "agree"}, "entropy_at_298_K_J_mol_K": -128.0, "parting": ["C–H 4.70 Å, order 0.00"], "forming": ["O–H 0.96 Å, order 0.97"], "other_bonds_between_the_two": ["Ir–O 2.12 Å, order 0.72"], "charge_on_the_first_reactants_atoms_e": 0.4, "spin_on_them": 1.76}, {"what": "the reactants' complex", "enthalpy_over_the_free_reactants_at_298_K_kJ_mol": {"ωB97M-V": -113.4, "PW6B95-D3(BJ)": -108.8, "PBE0-D3(BJ)": -113.6, "r²SCAN-D4": -145.7, "range": "36.9 kJ/mol, 31% of their mean size", "signs": "agree"}, "entropy_at_298_K_J_mol_K": -130.1, "parting": ["C–H 1.10 Å, order 0.94"], "forming": ["O–H 3.64 Å, order 0.00"], "other_bonds_between_the_two": ["Ir–O 2.05 Å, order 0.78"], "charge_on_the_first_reactants_atoms_e": 0.3, "spin_on_them": 0.84}]}], "rates": {"°C": [100, 200, 300, 400], "log10_rate_constant_cm3_per_molecule_and_s": {"ωB97M-V": [-11.7, -12.1, -12.3, -12.4], "PW6B95-D3(BJ)": [-11.4, -11.8, -12.1, -12.2], "PBE0-D3(BJ)": [-11.0, -11.5, -11.8, -12.0], "r²SCAN-D4": [-9.2, -9.2, -9.2, -9.2], "range": [2.5, 2.9, 3.1, 3.2]}, "ωB97M-V_log10_chance_per_collision": [-2.5, -2.9, -3.1, -3.2], "ωB97M-V_limited_at_300_°C_by": "a saddle", "ωB97M-V_tunnelling_factor_at_the_highest_saddle": [1.0, 1.0, 1.0, 1.0]}, "doubts": ["Some of these results are doubtful; see the notes after them."], "notes_on_the_results": {"doubts": ["Its highest saddle lies below the free reactants in electronic energy, where transition-state theory overstates the rate. No barrier was sought on the way into the complex before it."]}, "run_times": ["search over shapes, conformers and spins, with the learned potential OrbMol-v2, 3 runs (2 to 20 atoms): 9 to 117 s each on 4 vCPUs (AMD EPYC, Intel Xeon).", "ωB97X-D3(BJ) relaxations and vibrations, and single points in four functionals, in PySCF (20 atoms): 1,633 s on 16 vCPUs (AMD EPYC).", "ωB97X-D3(BJ) relaxations and vibrations, and single points in four functionals, in PySCF, 2 runs (1 to 2 atoms): 5 to 7 s each on 4 vCPUs (AMD EPYC).", "ωB97X-D3(BJ) relaxations and vibrations, and single points in four functionals, in PySCF (19 atoms): 4,722 s on 8 vCPUs (AMD EPYC).", "search for a reaction's path, with the learned potential OrbMol-v2, 2 runs (21 atoms): 700 to 711 s each on 16 vCPUs (AMD EPYC).", "ωB97X-D3(BJ) saddle search and vibrations, and single points in four functionals, in PySCF (21 atoms): 4,385 s on 16 vCPUs (Intel Xeon).", "ωB97X-D3(BJ) relaxation of a complex, its vibrations, and single points in four functionals, in PySCF, 2 runs (21 atoms): 4,237 to 5,062 s each on 16 vCPUs (AMD EPYC)."]}